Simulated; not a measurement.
{"material": "I4/mcm Ta₂Ni(110) on I4₁/amd ZrSiO₄(110)", "family": "metals on semiconductors and insulators", "design": {"substrate": "ZrSiO4", "film": "Ta2Ni", "fit": 1}, "method": "One abrupt interface between two stoichiometric slabs in vacuum, at 0 K, with the film strained to the substrate. Indices are on the axes of each space group's standard setting. Each crystal was relaxed beforehand in r²SCAN+rVV10 in VASP. The learned potential PET-MAD ranked its faces and endings, and with D3 chose the arrangement, and but for magnetic metals and some other magnets set the film's thinning and inner displacements and each slab's far face, which DFT holds as they are. r²SCAN+rVV10 in our DFT code (PAW, 480 eV, dipole correction) relaxed up to 6 Å on each side of the interface, and the same atoms of each slab alone, for up to three pairs of endings. The values are those of the pair with the highest work of separation less the cost of its two cuts, which is the potential's less what the bare slabs gain in DFT. Band edges are those of the unstrained bulk crystals in HSE06, plus any spin–orbit shift from r²SCAN in VASP, lined up by the atoms' potentials in each slab's middle, and followed to the interface along any field there.", "check_against_measurements": {"summary": "The barriers were compared with published measurements on 249 pairs, whatever face was measured and with a pair's two barriers related by its measured gap, and were 0.45 eV off for electrons and 0.53 for holes (root mean square), with the largest misses on wide gaps. Their differences between two substrates under one metal beat predicting none, though for electrons only narrowly without the gaps of over 5 eV, but those between two metals on one substrate didn't: they were 0.44 eV off against 0.38, though 70% of those measured at 0.2 eV or more had the right sign. The works were compared with those of 62 pairs, mostly from liquid drops on ceramics or glass and then raised by 28% (the median by which the solid metals' calculated surface energies exceed their liquids' measured surface tensions), and were 0.76 J/m² too high on average, most of all on nitrides, SiC and diamond, and their differences were worse than predicting none (1.04 against 0.54 J/m²). The dipole is unchecked. Where two metals' barriers were calculated to differ by 0.65 eV or more, the measured difference was typically a third of that, so a ranking of metals is the calculation's, and may not hold in real contacts. The 25 electron barriers that were calculated at 0.6 eV or less, with 1.5 eV or more for holes, were 0.5 eV too low on average. About a fifth of the library was added after this comparison: most of its magnets, ordered alloys and semimetals, every crystal of over 24 atoms, and those with Pr, Nd or a noble gas. Eleven electron barriers with those metals, seven of them Cr's, were then 0.77 eV off, or 0.43 without Cr on BN, which was 2.2 eV too low. Three more were stopped unfinished.", "properties": {"electron barrier": {"bar": "missed, with an error in a change of substrate of 0.63 eV, against a bar of 0.40 and 1.31 for predicting no change", "least_change_taken_as_resolved": "0.65 eV"}, "hole barrier": {"bar": "missed, with an error in a change of substrate of 0.80 eV, against a bar of 0.40 and 1.71 for predicting no change", "least_change_taken_as_resolved": "0.8 eV"}}, "failed": {"a barrier's change between two metals on one substrate": "an error of 0.44 eV, against a bar of 0.40 and 0.38 for predicting no change", "work of separation": "an error in a change of 1.04 J/m², against a bar of 0.45 and 0.54 for predicting no change"}}, "known_limit": "Against measurements of liquid metals on crystals with a gap, this method's works of separation did worse than predicting no change. They are those of ideal, clean faces, and can be many times the measured ones, above all on diamond, SiC and nitrides.", "warnings": ["Nothing tests how far the two crystals would react in time, or whether this interface could be grown. Other faces, endings or oxygen contents can give very different values."], "substrate": {"formula": "ZrSiO4", "space_group": "I4_1/amd", "lattice_lengths_A": [6.605, 6.605, 5.99], "face": "(110)", "cells_in_the_ending": 1, "outer_planes_before_relaxing": "O₂, ZrSi at 0.9 Å, O₂ at 1.7 Å, O₂ at 2.3 Å", "on_the_relaxed_bare_face": "each element's outermost atom lies at a depth of 0.0 Å for O, 0.8 Å for Si and 1.0 Å for Zr", "hse06_gap_eV": 6.49, "r2scan_rvv10_gap_without_spin_orbit_coupling_eV": 5.27, "spin_orbit_coupling_included": true, "bare_ionisation_energy_eV": 9.27, "bare_electron_affinity_eV": 2.78}, "film": {"formula": "Ta2Ni", "space_group": "I4/mcm", "lattice_lengths_A": [6.167, 6.167, 4.831], "face": "(110)", "cells_in_the_ending": 1, "outer_planes_before_relaxing": "Ta₂, Ta at 1.4 Å, Ni₂ at 2.2 Å, Ta at 3.0 Å", "on_the_relaxed_bare_face": "each element's outermost atom lies at a depth of 0.0 Å for Ta and 2.1 Å for Ni", "note": "The lattice lengths are the unstrained crystal's, and the bare levels the strained film's.", "bare_work_function_eV": 3.95}, "fit": "4 cells of Ta₂Ni(110) on 3 of ZrSiO₄(110), with [001] along [1-10], in 83.9 Å² and 216 atoms; the film is strained by +3.0% and −3.3% in the plane and −0.2% along its normal", "values": {"electron_barrier_eV": 1.51, "hole_barrier_eV": 4.98, "work_of_separation_J_per_m2": 2.14, "shortest_distance_across_A": 2.07, "interface_dipole_eV": -0.34}, "standard_errors": {}, "definitions": {"electron_barrier_eV": "The substrate's conduction edge less the Fermi level.", "hole_barrier_eV": "The Fermi level less the substrate's valence edge.", "work_of_separation_J_per_m2": "The energy to part the interface into two relaxed slabs, with the film still strained.", "shortest_distance_across_A": "The shortest distance between an atom of the substrate and one of the film.", "interface_dipole_eV": "How far joining raises the film's levels against the substrate's, from where a common vacuum level puts them."}, "search": ["the learned potential PET-MAD, with D3's dispersion, relaxed 30 placings of 3 pairs of endings, and has a work of separation of 2.37 J/m² for this one", "ZrSiO₄ ends, before relaxing and in one cell of its face, in O₂, ZrSi at 0.9 Å, O₂ at 1.7 Å, O₂ at 2.3 Å", "Ta₂Ni ends, before relaxing and in one cell of its face, in Ta₂, Ta at 1.4 Å, Ni₂ at 2.2 Å, Ta at 3.0 Å"], "other_endings": ["in the same DFT with Ta₂Ni ending in Ta, Ni₂ at 0.8 Å, Ta at 1.6 Å, Ta₂ at 3.0 Å, which ranks 0.79 J/m² behind: electron barrier 1.60 eV, hole barrier 4.89 eV, dipole −0.44 eV and work of separation 1.37 J/m², with a bare work function of 3.93 eV for Ta₂Ni and Ta–O nearest across (its joined cell's furthest atom, of Ta, moved 0.39 Å)", "in the same DFT with Ta₂Ni ending in Ni₂, Ta at 0.8 Å, Ta₂ at 2.2 Å, which ranks 0.84 J/m² behind: electron barrier 1.60 eV, hole barrier 4.89 eV, dipole −0.02 eV and work of separation 1.50 J/m², with a bare work function of 4.36 eV for Ta₂Ni and Ni–O nearest across (its joined cell's furthest atom, of Ni, moved 2.43 Å; less sure, for a rearranged joined cell)"], "bonding": "shortest distance across 2.07 Å (Ta–O, the film's atom first); contacts within 1.17 times their covalent radii and 0.7 Å of both atoms' shortest: Ta–O 13.1 per nm² at 2.07–2.51 Å, Ta–Si 1.2 per nm² at 2.84 Å, Ta–Zr 1.2 per nm² at 3.72 Å", "structure": {"cell_A": [[-7.864, 5.042, 0.0], [-0.918, -10.084, 0.0], [0.0, 0.0, 44.8]], "symbols": "O O Zr Si O O O O Zr Si O O O O Zr Si O O O O Zr Si O O O O Zr Si O O O O Zr Si O O O O Zr Si O O O O Zr Si O O O O Zr Si O O O O Zr Si O O O O Zr Si O O O O Zr Si O O O O Zr Si O O O O Zr Si O O O O Zr Si O O O O Zr Si O O O O Zr Si O O O O Zr Si O O O O Zr Si O O O O Zr Si O O O O Zr Si O O O O Zr Si O O O O Zr Si O O O O Zr Si O O Ta Ni Ni Ta Ta Ta Ta Ni Ni Ta Ta Ta Ta Ni Ni Ta Ta Ta Ta Ni Ni Ta Ta Ta Ta Ni Ni Ta Ta Ta Ta Ni Ni Ta Ta Ta Ta Ni Ni Ta Ta Ta Ta Ni Ni Ta Ta Ta Ta Ni Ni Ta Ta Ta Ta Ni Ni Ta Ta Ta Ta Ni Ni Ta Ta Ta Ta Ni Ni Ta Ta Ta", "substrate_atoms": 144, "positions_from_the_learned_potential_A": [[-6.9, 1.09, 6.86], [-4.18, -1.1, 6.85], [-2.78, -0.0, 7.89], [-4.39, -2.52, 7.65], [-8.06, 2.24, 8.59], [-3.05, -2.23, 8.61], [-1.91, -4.62, 9.29], [-1.33, -0.41, 9.3], [-1.62, -2.52, 10.12], [-5.55, 0.0, 10.15], [-3.37, -3.68, 11.01], [-7.72, 3.68, 11.01], [-2.63, -1.37, 11.61], [-0.6, -3.68, 11.6], [-4.39, -2.52, 12.47], [-2.77, -0.0, 12.47], [-4.08, -0.44, 13.33], [-7.02, 0.44, 13.33], [-0.31, -2.08, 13.95], [-2.92, -2.96, 13.95], [-5.55, -0.0, 14.81], [-1.62, -2.52, 14.81], [-1.76, -1.15, 15.67], [-1.47, -3.89, 15.67], [-6.56, 1.15, 16.28], [-4.54, -1.15, 16.28], [-0.46, -5.04, 17.14], [-4.39, -2.52, 17.14], [-8.01, 2.08, 18.0], [-3.09, -2.08, 18.0], [-1.93, -4.6, 18.62], [-1.3, -0.44, 18.62], [-1.62, -2.52, 19.48], [-5.55, -0.0, 19.48], [-3.39, -3.68, 20.35], [-7.71, 3.68, 20.37], [-2.62, -1.36, 20.99], [-0.61, -3.69, 20.97], [-4.39, -2.53, 21.8], [-2.78, 0.0, 21.84], [-4.01, -0.48, 22.78], [-7.08, 0.48, 22.72], [-0.28, -2.12, 23.27], [-2.88, -3.02, 23.25], [-3.34, -5.02, 24.2], [-1.55, -2.68, 24.09], [-1.7, -1.44, 25.14], [-1.53, -4.06, 25.02], [-2.27, -8.99, 6.86], [-6.5, 3.94, 6.85], [-6.01, -5.04, 7.89], [-6.71, 2.52, 7.65], [-3.43, -7.85, 8.59], [-5.36, 2.82, 8.61], [-4.23, 0.42, 9.29], [-4.56, -5.46, 9.3], [-4.85, -7.56, 10.12], [-0.0, 0.0, 10.15], [-5.68, 1.36, 11.01], [-3.09, -6.41, 11.01], [-5.87, -6.41, 11.61], [-2.91, 1.36, 11.6], [-6.71, 2.52, 12.47], [-6.01, -5.04, 12.47], [-7.31, -5.48, 13.33], [-1.47, 0.44, 13.33], [-3.55, -7.12, 13.95], [-5.24, 2.08, 13.95], [-7.86, 5.04, 14.81], [-3.93, 2.52, 14.81], [-5.0, -6.2, 15.67], [-3.79, 1.15, 15.67], [-1.93, -8.93, 16.28], [-6.85, 3.89, 16.28], [-2.77, -0.0, 17.14], [-6.71, 2.52, 17.14], [-3.38, -8.0, 18.0], [-5.4, 2.96, 18.0], [-4.24, 0.44, 18.62], [-4.54, -5.48, 18.62], [-3.93, 2.52, 19.48], [-7.86, 5.04, 19.48], [-5.69, 1.35, 20.37], [-3.08, -6.4, 20.37], [-5.85, -6.41, 20.99], [-2.93, 1.38, 21.01], [-6.69, 2.51, 21.77], [-6.0, -5.03, 21.82], [-7.24, -5.52, 22.75], [-1.55, 0.48, 22.78], [-3.59, -7.02, 23.25], [-5.2, 2.0, 23.33], [-5.58, -0.02, 24.02], [-4.87, -7.43, 24.14], [-5.19, -6.06, 24.93], [-3.43, 1.53, 25.2], [-4.59, -3.95, 6.86], [-1.87, -6.15, 6.85], [-0.46, -5.04, 7.89], [-2.08, -7.56, 7.65], [-5.74, -2.81, 8.59], [-0.73, -7.27, 8.61], [-7.46, -4.62, 9.29], [-6.88, -0.41, 9.3], [-7.17, -2.52, 10.12], [-3.23, -5.04, 10.15], [-1.05, -8.72, 11.01], [-5.41, -1.36, 11.01], [-8.18, -1.37, 11.61], [-6.15, -3.68, 11.6], [-2.08, -7.56, 12.47], [-8.32, -0.0, 12.47], [-1.76, -5.48, 13.33], [-4.7, -4.6, 13.33], [-5.86, -2.08, 13.95], [-8.47, -2.96, 13.95], [-3.23, -5.04, 14.81], [-7.16, -2.52, 14.81], [-7.31, -1.15, 15.67], [-7.02, -3.89, 15.67], [-4.24, -3.89, 16.28], [-2.22, -6.2, 16.28], [-6.01, -5.04, 17.14], [-2.08, -7.56, 17.14], [-5.7, -2.96, 18.0], [-0.77, -7.12, 18.0], [-7.48, -4.6, 18.62], [-6.85, -0.44, 18.62], [-7.16, -2.52, 19.48], [-3.23, -5.04, 19.48], [-1.07, -8.74, 20.39], [-5.41, -1.34, 20.38], [-8.18, -1.39, 21.02], [-6.18, -3.67, 20.97], [-2.07, -7.53, 21.83], [-0.5, -5.04, 21.84], [-1.76, -5.5, 22.74], [-4.73, -4.54, 22.68], [-5.9, -2.03, 23.32], [-8.42, -3.04, 23.48], [-0.01, -0.04, 24.04], [-7.12, -2.51, 24.31], [-7.4, -1.04, 25.04], [-6.55, -3.77, 25.18], [-1.57, -1.83, 37.95], [-5.74, -1.84, 37.47], [-3.77, -3.09, 37.47], [-3.54, -0.58, 36.6], [-2.34, -3.02, 35.27], [-0.82, -0.66, 35.26], [-3.54, -0.58, 33.89], [-3.77, -3.1, 33.13], [-5.74, -1.84, 33.13], [-1.57, -1.84, 32.34], [-4.29, -1.76, 30.99], [-2.79, 0.61, 30.98], [-1.57, -1.84, 29.59], [-5.75, -1.87, 28.88], [-3.78, -3.13, 28.86], [-3.58, -0.61, 28.07], [-2.4, -2.99, 26.77], [-0.79, -0.6, 26.83], [-2.03, -6.88, 37.95], [-5.28, 3.21, 37.47], [-3.31, 1.95, 37.47], [-4.0, -5.62, 36.6], [-2.79, -8.06, 35.27], [-1.28, -5.7, 35.26], [-4.0, -5.62, 33.89], [-3.31, 1.94, 33.13], [-5.28, 3.2, 33.13], [-2.03, -6.88, 32.34], [-4.76, -6.8, 30.95], [-3.23, -4.45, 30.97], [-2.04, -6.86, 29.53], [-5.25, 3.23, 28.75], [-3.29, 1.97, 28.76], [-3.94, -5.57, 27.79], [-2.73, -8.08, 26.64], [-1.22, -5.69, 26.59], [-5.5, 0.69, 37.95], [-1.81, -4.36, 37.47], [-7.7, -0.57, 37.47], [-7.47, 1.95, 36.6], [-6.27, -0.5, 35.27], [-4.75, 1.86, 35.26], [-7.47, 1.95, 33.89], [-7.7, -0.58, 33.13], [-1.8, -4.36, 33.13], [-5.51, 0.68, 32.34], [-8.24, 0.77, 30.97], [-6.7, 3.13, 30.97], [-5.52, 0.7, 29.61], [-1.81, -4.37, 28.78], [-7.73, -0.59, 28.84], [-7.46, 1.97, 27.96], [-6.27, -0.54, 26.85], [-4.8, 1.69, 26.8], [-5.96, -4.35, 37.95], [-1.35, 0.68, 37.47], [-7.24, 4.47, 37.47], [-7.93, -3.1, 36.6], [-6.73, -5.54, 35.27], [-5.21, -3.18, 35.26], [-7.93, -3.1, 33.89], [-7.24, 4.46, 33.13], [-1.35, 0.68, 33.13], [-5.96, -4.36, 32.34], [-8.69, -4.28, 30.98], [-7.19, -1.92, 30.99], [-5.95, -4.38, 29.55], [-1.35, 0.71, 28.85], [-7.21, 4.47, 28.84], [-7.98, -3.13, 27.99], [-6.78, -5.54, 26.61], [-5.2, -3.11, 26.76]], "relaxed_positions_A": [[-6.9, 1.09, 6.86], [-4.18, -1.1, 6.85], [-2.78, -0.0, 7.89], [-4.39, -2.52, 7.65], [-8.06, 2.24, 8.59], [-3.05, -2.23, 8.61], [-1.91, -4.62, 9.29], [-1.33, -0.41, 9.3], [-1.62, -2.52, 10.12], [-5.55, 0.0, 10.15], [-3.37, -3.68, 11.01], [-7.72, 3.68, 11.01], [-2.63, -1.37, 11.61], [-0.6, -3.68, 11.6], [-4.39, -2.52, 12.47], [-2.77, 0.0, 12.47], [-4.08, -0.44, 13.33], [-7.02, 0.44, 13.33], [-0.31, -2.08, 13.95], [-2.92, -2.96, 13.95], [-5.55, 0.0, 14.81], [-1.62, -2.52, 14.81], [-1.76, -1.15, 15.67], [-1.47, -3.89, 15.67], [-6.56, 1.15, 16.28], [-4.54, -1.15, 16.28], [-0.46, -5.04, 17.14], [-4.39, -2.52, 17.14], [-8.01, 2.08, 18.0], [-3.09, -2.08, 18.0], [-1.93, -4.6, 18.62], [-1.3, -0.44, 18.62], [-1.62, -2.52, 19.48], [-5.55, 0.0, 19.48], [-3.39, -3.67, 20.32], [-7.71, 3.67, 20.34], [-2.6, -1.35, 20.94], [-0.62, -3.69, 20.93], [-4.39, -2.53, 21.82], [-2.77, 0.0, 21.82], [-4.01, -0.5, 22.72], [-7.07, 0.48, 22.68], [-0.29, -2.12, 23.26], [-2.88, -3.01, 23.22], [-3.33, -5.03, 24.21], [-1.56, -2.65, 24.08], [-1.73, -1.43, 25.14], [-1.55, -4.04, 25.0], [-2.27, -8.99, 6.86], [-6.5, 3.94, 6.85], [-6.01, -5.04, 7.89], [-6.71, 2.52, 7.65], [-3.43, -7.85, 8.59], [-5.36, 2.82, 8.61], [-4.23, 0.42, 9.29], [-4.56, -5.46, 9.3], [-4.85, -7.56, 10.12], [-0.0, 0.0, 10.15], [-5.68, 1.36, 11.01], [-3.09, -6.41, 11.01], [-5.87, -6.41, 11.61], [-2.91, 1.36, 11.6], [-6.71, 2.52, 12.47], [-6.01, -5.04, 12.47], [-7.31, -5.48, 13.33], [-1.47, 0.44, 13.33], [-3.55, -7.12, 13.95], [-5.24, 2.08, 13.95], [-7.86, 5.04, 14.81], [-3.93, 2.52, 14.81], [-5.0, -6.2, 15.67], [-3.79, 1.15, 15.67], [-1.93, -8.93, 16.28], [-6.85, 3.89, 16.28], [-2.77, 0.0, 17.14], [-6.71, 2.52, 17.14], [-3.38, -8.0, 18.0], [-5.4, 2.96, 18.0], [-4.24, 0.44, 18.62], [-4.54, -5.48, 18.62], [-3.93, 2.52, 19.48], [-7.86, 5.04, 19.48], [-5.7, 1.37, 20.33], [-3.08, -6.41, 20.34], [-5.85, -6.4, 20.94], [-2.93, 1.37, 20.97], [-6.7, 2.51, 21.78], [-6.0, -5.03, 21.81], [-7.25, -5.52, 22.71], [-1.52, 0.48, 22.73], [-3.6, -7.03, 23.23], [-5.22, 2.01, 23.23], [-5.54, 0.0, 24.05], [-4.9, -7.45, 24.08], [-5.27, -6.1, 24.87], [-3.59, 1.4, 25.08], [-4.59, -3.95, 6.86], [-1.87, -6.15, 6.85], [-0.46, -5.04, 7.89], [-2.08, -7.56, 7.65], [-5.74, -2.81, 8.59], [-0.73, -7.27, 8.61], [-7.46, -4.62, 9.29], [-6.88, -0.41, 9.3], [-7.17, -2.52, 10.12], [-3.23, -5.04, 10.15], [-1.05, -8.72, 11.01], [-5.41, -1.36, 11.01], [-8.18, -1.37, 11.61], [-6.15, -3.68, 11.6], [-2.08, -7.56, 12.47], [-8.32, 0.0, 12.47], [-1.76, -5.48, 13.33], [-4.7, -4.6, 13.33], [-5.86, -2.08, 13.95], [-8.47, -2.96, 13.95], [-3.23, -5.04, 14.81], [-7.16, -2.52, 14.81], [-7.31, -1.15, 15.67], [-7.02, -3.89, 15.67], [-4.24, -3.89, 16.28], [-2.22, -6.2, 16.28], [-6.01, -5.04, 17.14], [-2.08, -7.56, 17.14], [-5.7, -2.96, 18.0], [-0.77, -7.12, 18.0], [-7.48, -4.6, 18.62], [-6.85, -0.44, 18.62], [-7.16, -2.52, 19.48], [-3.23, -5.04, 19.48], [-1.07, -8.73, 20.36], [-5.4, -1.36, 20.35], [-8.17, -1.38, 20.98], [-6.18, -3.67, 20.95], [-2.07, -7.54, 21.85], [-0.49, -5.04, 21.83], [-1.76, -5.5, 22.71], [-4.71, -4.54, 22.66], [-5.89, -2.02, 23.3], [-8.42, -3.01, 23.42], [0.01, -0.01, 24.07], [-7.12, -2.49, 24.28], [-7.39, -1.04, 25.04], [-6.64, -3.79, 25.15], [-1.55, -1.87, 38.0], [-5.71, -1.87, 37.51], [-3.74, -3.13, 37.51], [-3.51, -0.61, 36.64], [-2.31, -3.05, 35.32], [-0.79, -0.69, 35.31], [-3.51, -0.61, 33.94], [-3.74, -3.13, 33.17], [-5.71, -1.87, 33.17], [-1.55, -1.87, 32.38], [-4.27, -1.81, 31.03], [-2.76, 0.59, 31.01], [-1.54, -1.88, 29.61], [-5.72, -1.91, 28.91], [-3.76, -3.17, 28.86], [-3.54, -0.65, 28.05], [-2.37, -3.05, 26.78], [-0.76, -0.65, 26.83], [-2.0, -6.91, 38.0], [-5.25, 3.17, 37.51], [-3.28, 1.91, 37.51], [-3.97, -5.65, 36.64], [-2.77, -8.1, 35.32], [-1.25, -5.73, 35.31], [-3.97, -5.65, 33.94], [-3.28, 1.91, 33.17], [-5.25, 3.17, 33.17], [-2.0, -6.91, 32.38], [-4.74, -6.85, 30.99], [-3.2, -4.47, 31.0], [-2.02, -6.89, 29.55], [-5.22, 3.19, 28.77], [-3.26, 1.92, 28.81], [-3.96, -5.62, 27.83], [-2.67, -8.06, 26.66], [-1.2, -5.73, 26.59], [-5.48, 0.65, 38.0], [-1.78, -4.39, 37.51], [-7.67, -0.61, 37.51], [-7.45, 1.91, 36.64], [-6.24, -0.53, 35.32], [-4.72, 1.83, 35.31], [-7.44, 1.91, 33.94], [-7.68, -0.61, 33.17], [-1.78, -4.39, 33.17], [-5.48, 0.65, 32.38], [-8.21, 0.73, 31.0], [-6.66, 3.11, 31.0], [-5.5, 0.66, 29.61], [-1.77, -4.4, 28.79], [-7.71, -0.64, 28.86], [-7.44, 1.9, 27.91], [-6.23, -0.59, 26.86], [-4.71, 1.62, 26.81], [-5.94, -4.39, 38.0], [-1.32, 0.65, 37.51], [-7.22, 4.44, 37.51], [-7.9, -3.13, 36.64], [-6.7, -5.57, 35.32], [-5.18, -3.21, 35.31], [-7.9, -3.13, 33.94], [-7.22, 4.43, 33.17], [-1.32, 0.65, 33.17], [-5.94, -4.39, 32.38], [-8.67, -4.32, 31.01], [-7.16, -1.94, 31.02], [-5.93, -4.42, 29.59], [-1.3, 0.68, 28.86], [-7.18, 4.42, 28.84], [-7.92, -3.16, 27.95], [-6.69, -5.63, 26.6], [-5.21, -3.2, 26.74]], "largest_force_eV_per_A": 0.064}, "run_times": ["structure search with the learned potential PET-MAD and D3 (216 atoms): 623 s on 16 vCPUs (AMD EPYC).", "r²SCAN+rVV10 potentials and edges of a bulk crystal in our DFT code (12 atoms): 5 s on 16 vCPUs (AMD EPYC).", "HSE06 band edges of a bulk crystal in our DFT code (12 atoms): 9 s on 16 vCPUs (AMD EPYC).", "r²SCAN+rVV10 relaxation of a slab in our DFT code, 8 runs (72 to 216 atoms): 97 to 2,206 s each on 16 vCPUs (AMD EPYC).", "r²SCAN+rVV10 single point of a slab in our DFT code, 3 runs (216 atoms): 244 to 580 s each on 60 vCPUs (AMD EPYC, Intel Xeon).", "r²SCAN+rVV10 single point of a slab in our DFT code, 4 runs (72 to 144 atoms): 49 to 139 s each on 16 vCPUs (AMD EPYC)."]}